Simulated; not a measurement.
{"formula": "NiIr4In5", "space_group": "P4/mmm", "property": "Bader charges", "method": {"name": "r²SCAN, with Bader's analysis of the density", "program": "our DFT code", "known_error": "In our tests on over 100 crystals, our DFT code's and VASP's mean charges of an element differed by 0.01 e in the median, and by about 0.3 e at most, in perchlorates, where our DFT code's match a calculation with all the electrons."}, "notes": ["Sites are numbered by element in the order of the structure's list, and are given only where an element's atoms differ by 0.05 e or more.", "A Bader charge is not an oxidation state: in a salt it's usually smaller, and in an alloy it also counts how the atoms share the space.", "Our own script averages the atoms' charges, and gives any maximum of the density on a bond between two like atoms of a non-metal or metalloid to those atoms.", "Electrons between the atoms, as in an electride, count as an atom's unless the density has a maximum there.", "The values leave out spin–orbit coupling."], "values": {"mean_charges_e": {"Ni": -0.34, "Ir": -0.91, "In": 0.8}, "charges_of_unlike_sites_e": {"In1": 0.9, "In2": 0.65, "In3": 0.9}, "mean_basin_volumes_Å3": {"Ni": 13.9, "Ir": 19.8, "In": 14.3}}, "structure": {"cell": {"a": 3.078, "c": 17.364}, "sites": [["Ni", "1a", 0, 0, 0], ["Ir", "2g", 0, 0, 0.1934], ["Ir", "2g", 0, 0, 0.3979], ["In", "1d", 0.5, 0.5, 0.5], ["In", "2h", 0.5, 0.5, 0.0933], ["In", "2h", 0.5, 0.5, 0.2964]], "relaxed_in": "r²SCAN", "starting_structure": "a guess, made by putting other elements into a known structure and scaling its cell"}, "ground_state": {"method": "r²SCAN", "program": "our DFT code", "energy_above_hull_meV_per_atom": 77, "magnetic_order": "none"}, "run_times": {"this_property": ["Our DFT code, r²SCAN single point with Bader charges (10 atoms, 512 k-points): 35 s on 4 vCPUs (AMD EPYC)."]}}